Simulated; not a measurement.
{"formula": "BaLaSi4N7", "space_group": "P6_3mc", "property": "elastic stiffness", "method": {"name": "r²SCAN, from the stresses under strains of about 1% with the atoms relaxed, at 0 K", "program": "dft", "known_error": "In our tests of r²SCAN on semiconductors and insulators without moments, the bulk modulus was typically 6% from the measured one (167 crystals), and the shear modulus 4%, mostly too high (57)."}, "notes": ["The constants are the independent ones, in Voigt's notation, with x along a and y in the plane of a and b.", "The first three moduli are a polycrystal's, as Hill's means of Reuss's and Voigt's bounds, and they give the sound speeds and the Debye temperature. The hydrostatic bulk modulus is a single crystal's, in the limit of zero pressure. The minimum conductivity is Cahill's estimate of what vibrations alone would carry in the same solid fully disordered, at high temperature, and isn't the crystal's.", "An elastically stable crystal can still have unstable vibrations.", "The remaining notes are on the crystal's structure and ground state.", "The gap in r²SCAN is typically 20 to 30% too narrow, by our tests."], "values": {"bulk_modulus_GPa": 165, "shear_modulus_GPa": 83.8, "young_modulus_GPa": 215, "poisson_ratio": 0.28, "elastically_stable": true, "elastic_constants_GPa": {"C11": 264, "C12": 120, "C13": 105, "C33": 300, "C44": 92.0}, "density_g_per_cm3": 4.84, "hydrostatic_bulk_modulus_GPa": 165, "bulk_modulus_bounds_GPa": [165, 165], "shear_modulus_bounds_GPa": [83.2, 84.5], "universal_anisotropy_index": 0.08, "bulk_over_shear_modulus": 1.97, "young_moduli_along_x_y_z_GPa": [197, 197, 242], "linear_compressibilities_along_x_y_z_per_TPa": [2.09, 2.09, 1.87], "longitudinal_sound_speed_km_per_s": 7.57, "transverse_sound_speed_km_per_s": 4.16, "mean_sound_speed_km_per_s": 4.64, "debye_temperature_K": 590, "minimum_lattice_thermal_conductivity_W_per_m_K": 1.6}, "structure": {"cell": {"a": 6.185, "c": 10.087}, "sites": [["Ba", "2b", "1/3", "2/3", 0], ["La", "2b", "1/3", "2/3", 0.3717], ["Si", "2a", 0, 0, 0.4534], ["Si", "6c", 0.1749, 0.8251, 0.681], ["N", "2a", 0, 0, 0.2638], ["N", "6c", 0.148, 0.852, 0.5144], ["N", "6c", 0.4835, 0.5165, 0.7283]], "relaxed_in": "r²SCAN", "starting_structure": "a guess, made by putting other elements into another crystal's structure, and relaxing or resizing it with learned potentials"}, "ground_state": {"method": "r²SCAN", "program": "dft", "energy_above_hull_meV_per_atom": 88, "magnetic_order": "none"}, "run_times": {"this_property": ["r²SCAN relaxation in a fixed cell for the elastic constants, 5 runs (26 atoms, 75 k-points): from 8 s (1 step) to 28 s (5 steps) on 16 vCPUs (AMD EPYC), summing to 95 s."]}}